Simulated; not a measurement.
{"title": "Electromigration barriers: the Ni vacancy in NiAl", "crystal": {"formula": "NiAl", "structure": "CsCl type", "space group": "Pm-3m (221)", "r²SCAN conventional cell's edges in Å, and its angles": [2.864, 2.864, 2.864, 90.0, 90.0, 90.0]}, "method": "Plane-wave PAW DFT in our DFT code, in a periodic cell of 108 sites, at the perfect crystal's lattice at 0 K, with no spin–orbit coupling or zero-point energy. The learned potential PET-MAD proposed the starting structures, and gives none of the values. Structures and vibrations are r²SCAN's, without spin, with 0.25 eV of Gaussian smearing and k-points about 0.26 Å⁻¹ apart. Energies are single points on an interpolated mesh that is three times as fine, extrapolated from 0.15 eV of smearing to none, each with a search for lower electronic and magnetic states at 0.37 Å⁻¹. PBEsol and RPBE take those structures, scaled to their own volumes of the crystal. The smooth cutoff's middle is 480 eV in r²SCAN and 360 eV in the others. Each energy is corrected to zero pressure, by r²SCAN's stress and bulk modulus.", "lab_check": "This method missed its lab check. The main method differed from the measured values of 12 energies of vacancies' formation and migration by 12% on average; 5 elements' activation energies of self-diffusion by 3% on average; 5 elements' diffusion coefficients at high temperatures by a factor of 6.9 on average (all too low); 7 tracers' activation energies in compounds by 27% on average (5 too high); and 4 tracers' diffusion coefficients in compounds by a factor of 110 on average (all too low). Those are in Al, Co, Cu, Mo, MoSi2, Ni2Si, Ni3Al, NiAl, TiAl and W, and we found no firm value for Ru, Rh or Ir. Only the compounds' tracers were outside our limits. Compounds were taken as exactly stoichiometric, though a slight excess of one element can move their energies by more than these misses.", "our_tests": "In r²SCAN, in five or six crystals of high symmetry, cells of over twice the size moved 24 single defects' formation energies by 2% on average (0.13 eV at most), and 10 vacancies' barriers by 2% (0.08 eV). One of those cells' 9 searches for an interstitial missed its lowest form, by 0.2 eV. Denser k-points moved such energies by under 1% on average, and prefactors by up to threefold. A second search, on another potential, repeated 20 of 20 defects' barriers, and VASP's single points differed on 13 by under 1% on average (0.04 eV at most). A search can still miss a lower form or route. ", "about": "As this defect travels it carries 1 Ni atom the other way. A migration barrier is the highest saddle of the lowest route found on which the defect advances without end, over the lowest form that has the same atoms, which needn't lie on that route. How much it carries depends on its number too, so the activation energy adds its formation energy, with atoms taken from or given to the bulk. That is an effective energy at 300 °C, with the chemical potentials that the bulk's single defects set at the exact composition. Rates are from classical harmonic transition-state theory, with the forms in equilibrium with each other, and are poor for barriers under about 0.15 eV. All methods use r²SCAN's vibrations of all the free atoms, in which any mode under 1.0 THz counts as that, but for a saddle's unstable one. Diffusion is that of a walk on the listed hops. A hop with no prefactor of its own takes that of r²SCAN's limiting one, and a form with no vibrations of its own takes the entropy of r²SCAN's lowest. The walk's count of parallel paths can be threefold off. The temperatures stand for a working chip, an accelerated test and the hottest step in making its wiring, at zero pressure. The current's force isn't calculated here. Lengths are in Å, volumes in Å³, charges in e and moments in μB. Bader charges are rough, and are left out where the program found their basins unstable.", "search": {"about": "The potential tried hops of near atoms of either element into an empty site, and of two in a chain where one alone fell back. The defect had to stay within about 5 Å across, with at most three further misplaced atoms or empty sites. It sought no saddle over 7 eV. r²SCAN screened the likely hops by single points, and refined the lowest routes by climbing-image elastic bands.", "on the potential": {"forms": 6, "elastic bands": 11}, "in r²SCAN": {"single points": 5, "relaxations": 2, "elastic bands": 3}}, "effective formation energy of its lowest form, eV": {"r²SCAN": 0.68, "PBEsol": 0.67, "RPBE": 0.61, "spread": "0.07 eV, or 11% of their mean size"}, "supercell": [[8.5913, 8.5913, 0.0], [8.5913, 0.0, 8.5913], [8.5913, 0.0, -8.5913]], "perfect crystal, in r²SCAN": {"Al": {"mean Bader charge": 1.94, "mean Bader volume": 5.5}, "Ni": {"mean Bader charge": -1.94, "mean Bader volume": 18.0}}, "forms, with energies over each method's lowest": [{"form": 1, "energy, eV": {"r²SCAN": 0.0, "PBEsol": 0.0, "RPBE": 0.0}, "in r²SCAN": {"parts": [{"part": "Ni vacancy", "neighbours": {"Al": "8 at 2.42", "Ni": "6 at 2.90"}, "neighbours in the perfect cell": {"Al": "8 at 2.48", "Ni": "6 at 2.86"}, "neighbours' mean Bader charges": {"Al": 1.83, "Ni": -2.22}}], "structure": {"elements, in order": "Al54Ni53", "positions": [[9.991, 1.3997, -7.1917], [4.298, 1.4368, -1.4368], [4.298, 1.4369, 1.4368], [12.8869, 1.427, -4.2957], [12.8869, 4.2957, -7.1643], [7.1545, 1.4369, -4.2933], [7.1619, 1.4295, -1.4295], [7.1619, 1.4295, 1.4294], [7.1545, 1.4369, 4.2933], [15.7829, 1.3996, -1.3996], [7.1545, 4.2933, -1.4368], [7.1544, 4.2933, 1.4369], [15.7556, 4.2956, -4.2956], [15.783, 7.1915, -7.1918], [10.0281, 1.4368, -4.2934], [10.0207, 1.4295, -1.4295], [10.0207, 1.4295, 1.4294], [10.0282, 1.4368, 4.2934], [9.9912, 1.3997, 7.1917], [10.0183, 4.2957, -4.2957], [10.0282, 4.2934, -1.4368], [10.0282, 4.2933, 1.4368], [10.0183, 4.2957, 4.2956], [18.6195, 4.298, -1.4369], [9.991, 7.1916, -1.3997], [9.991, 7.1916, 1.3997], [18.6194, 7.1546, -4.2935], [12.8846, 1.4369, -1.4368], [12.8847, 1.4369, 1.4368], [12.887, 1.427, 4.2956], [12.8869, 4.2957, -4.2957], [12.887, 4.2957, -1.427], [12.887, 4.2957, 1.427], [12.887, 4.2956, 4.2956], [12.8869, 4.2957, 7.1642], [12.887, 7.1644, -4.2957], [12.8893, 7.1545, -1.4369], [12.8894, 7.1544, 1.4369], [12.887, 7.1643, 4.2956], [21.4758, 7.1544, -1.437], [15.7829, 1.3998, 1.3995], [15.7457, 4.2981, -1.4369], [15.7458, 4.298, 1.4368], [15.7556, 4.2957, 4.2956], [15.7457, 7.1544, -4.2934], [15.7532, 7.1619, -1.4295], [15.7532, 7.162, 1.4294], [15.7458, 7.1545, 4.2933], [15.7829, 7.1915, 7.1915], [18.6194, 4.298, 1.4368], [18.612, 7.1619, -1.4295], [18.612, 7.1619, 1.4294], [18.6194, 7.1545, 4.2933], [21.4759, 7.1544, 1.4369], [2.8462, 0.0, -2.8462], [2.9027, -0.0004, 0.0001], [2.8464, 0.0001, 2.8461], [2.8463, 2.8463, 0.0], [5.7456, -0.0001, -5.7454], [5.7251, 0.0001, -2.8662], [5.7097, 0.0001, 0.0], [5.7252, 0.0, 2.8661], [5.7452, 0.0001, 5.7452], [5.7284, 2.8629, -2.8629], [5.7251, 2.8662, -0.0001], [5.7284, 2.8629, 2.8629], [5.7451, 5.7452, -0.0002], [8.5909, 0.0002, -5.6891], [8.5913, 0.0, -2.8817], [8.5914, 0.0001, -0.0001], [8.5913, 0.0001, 2.8816], [8.5914, 0.0002, 5.689], [8.5913, 2.8461, -5.7453], [8.5913, 2.8663, -2.8662], [8.5913, 2.8817, 0.0], [8.5914, 2.8661, 2.8662], [8.5914, 2.8461, 5.7452], [8.5914, 5.7452, -2.846], [8.5912, 5.6885, 0.0002], [8.5913, 5.7451, 2.846], [11.4575, 0.0001, -2.8663], [11.473, 0.0001, 0.0], [11.4575, 0.0001, 2.8662], [11.4504, 2.8591, -5.7323], [11.4542, 2.8629, -2.8629], [11.4576, 2.8663, 0.0], [11.4541, 2.8629, 2.8629], [11.4504, 2.859, 5.7323], [11.4542, 5.7284, -5.7285], [11.4503, 5.7323, -2.8591], [11.4375, 5.7453, 0.0], [11.4504, 5.7323, 2.8591], [11.4542, 5.7285, 5.7283], [14.2798, -0.0004, -0.0001], [14.3235, 2.8591, -2.8591], [14.3366, 2.8462, 0.0], [14.3237, 2.859, 2.8589], [14.3235, 5.7322, -5.7322], [14.3197, 5.7284, -2.8629], [14.3165, 5.7252, 0.0], [14.3198, 5.7285, 2.8629], [14.3236, 5.7322, 5.7322], [17.1824, 2.9027, -0.0003], [17.1826, 5.7252, -2.8664], [17.1826, 5.7097, -0.0001], [17.1826, 5.7251, 2.8661], [20.0488, 5.7251, -0.0001]]}}}, {"form": 2, "energy, eV": {"r²SCAN": 2.21, "PBEsol": 2.14, "RPBE": 1.98}, "in r²SCAN": {"parts": ["Ni vacancy", "Al on Ni's site", "Ni on Al's site"], "the parts' distances from each other, from an antisite's lattice site": [4.05, 2.48, 2.48]}}], "hops, with energies likewise": [{"hop": 1, "from form": 2, "to form": 1, "moves": ["Ni goes 2.33 Å along about ⟨1-11⟩, from Al's site to Ni's site", "Al goes 2.24 Å along about ⟨111⟩, from Ni's site to Al's site"], "saddle, eV": {"r²SCAN": 2.66, "PBEsol": 2.52, "RPBE": 2.31}}, {"hop": 2, "from form": 1, "to form": 1, "moves": ["Ni goes 2.94 Å along about ⟨100⟩, from Ni's site to Ni's site"], "saddle, eV": {"r²SCAN": 2.82, "PBEsol": 2.67, "RPBE": 2.42}, "r²SCAN Vineyard prefactor from form 1, THz": 42.0}, {"hop": 3, "from form": 2, "to form": 2, "moves": ["Al goes 2.17 Å along about ⟨1-11⟩, from Ni's site to Al's site", "Al goes 2.17 Å along about ⟨111⟩, from Al's site to Ni's site"], "saddle, eV": {"r²SCAN": 2.86, "PBEsol": 2.7, "RPBE": 2.47}, "r²SCAN Vineyard prefactor from form 1, THz": 11.0}], "directions": {"in any direction": {"the hops in one period of r²SCAN's route, each in some orientation and sense": [2], "limiting hop": {"r²SCAN": 2, "PBEsol": 2, "RPBE": 2}, "migration barrier, eV": {"r²SCAN": 2.82, "PBEsol": 2.67, "RPBE": 2.42, "spread": "0.41 eV, or 15% of their mean size"}, "activation energy, with its formation, eV": {"r²SCAN": 3.51, "PBEsol": 3.34, "RPBE": 3.03, "spread": "0.48 eV, or 15% of their mean size"}, "r²SCAN migration volume": 6.2, "rates": {"r²SCAN unstable mode, i THz": 5.0, "r²SCAN Vineyard prefactor from form 1, in the fixed cell, THz": 42.0, "modes too soft to be harmonic, which count as 1.0 THz, with a slightly unstable one negative": [0.5, 1.0], "prefactor with thermal expansion, as used, THz": 900.0, "log10 of the passages over one such saddle each way, per second, over the number of defects in the lowest form": {"100 °C": {"r²SCAN": -23.2, "PBEsol": -21.1, "RPBE": -17.7, "spread": 5.5}, "300 °C": {"r²SCAN": -9.9, "PBEsol": -8.5, "RPBE": -6.3, "spread": 3.6}, "400 °C": {"r²SCAN": -6.2, "PBEsol": -5.0, "RPBE": -3.1, "spread": 3.1}}}, "log10 of the defect's own diffusion coefficient at 300 °C, in cm²/s": {"r²SCAN": -24.9, "PBEsol": -23.5, "RPBE": -21.3}, "limiting saddle, in r²SCAN": {"moving atoms": [{"element": "Ni", "off the straight line": 0.15, "neighbours": {"Al": "1 at 2.20, 2 at 2.25, 1 at 2.30"}}], "structure": {"elements, in order": "Al54Ni53", "positions": [[10.0232, 1.6627, -6.9274], [4.2354, 1.3968, -1.4058], [4.2225, 1.3991, 1.3992], [12.8918, 1.4143, -4.2859], [12.8915, 4.3051, -7.1769], [7.1546, 1.4143, -4.2859], [7.1531, 1.428, -1.4344], [7.1471, 1.4301, 1.4301], [7.1415, 1.4167, 4.2754], [15.8111, 1.3968, -1.4058], [7.1393, 4.2804, -1.4233], [7.141, 4.2754, 1.4169], [15.7178, 4.2936, -4.2986], [15.8104, 7.1854, -7.1945], [10.0232, 1.453, -4.2477], [10.0232, 1.43, -1.4313], [10.0232, 1.4291, 1.429], [10.0232, 1.4402, 4.2514], [10.0232, 1.5572, 6.9761], [10.0232, 4.3072, -4.2839], [10.0232, 4.2699, -1.4443], [10.0232, 4.252, 1.44], [10.0232, 4.2896, 4.2889], [18.6145, 4.3193, -1.4551], [10.0232, 7.0696, -1.5203], [10.0232, 6.9793, 1.5539], [18.6145, 7.1365, -4.2725], [12.8933, 1.428, -1.4344], [12.8993, 1.4301, 1.4301], [12.905, 1.4167, 4.2754], [12.9248, 4.314, -4.2773], [12.9072, 4.2804, -1.4233], [12.9054, 4.2753, 1.4169], [12.9199, 4.2936, 4.2927], [12.8896, 4.2988, 7.1708], [12.9067, 7.168, -4.3105], [12.8411, 7.1859, -1.4051], [12.8273, 7.1854, 1.3968], [12.8899, 7.1708, 4.2988], [21.4772, 7.1592, -1.432], [15.8239, 1.3991, 1.3992], [15.7482, 4.2988, -1.4204], [15.7463, 4.3051, 1.4144], [15.7129, 4.314, 4.314], [15.7478, 7.1708, -4.2924], [15.7518, 7.1592, -1.432], [15.7447, 7.1569, 1.428], [15.731, 7.1681, 4.2808], [15.7966, 7.1859, 7.1861], [18.6145, 4.3431, 1.4533], [18.6145, 7.1592, -1.4321], [18.6145, 7.16, 1.4299], [18.6145, 7.1467, 4.2703], [21.4843, 7.1569, 1.428], [2.854, -0.0083, -2.9076], [1.4319, 0.111, 0.1062], [2.8177, -0.0052, 2.8673], [2.8168, 2.8665, -0.0049], [5.7818, -0.0018, -5.7706], [5.6885, -0.0021, -2.8319], [5.7479, -0.0013, -0.0013], [5.6733, -0.0018, 2.8207], [5.7667, -0.002, 5.7594], [5.7142, 2.845, -2.8525], [5.6729, 2.8205, -0.0018], [5.7072, 2.8509, 2.851], [5.7663, 5.7591, -0.002], [8.6375, -0.0052, -5.724], [8.5859, -0.0049, -2.8626], [8.5804, 0.0037, 0.0034], [8.5771, -0.0053, 2.8528], [8.6012, -0.0083, 5.6837], [8.5085, 2.9254, -5.6654], [8.5681, 2.8728, -2.8624], [8.5769, 2.8528, -0.0051], [8.5655, 2.8635, 2.8632], [8.5335, 2.8865, 5.6859], [8.5506, 5.7206, -2.8702], [8.6002, 5.6826, -0.008], [8.5343, 5.6873, 2.8851], [11.4605, -0.0049, -2.8627], [11.4661, 0.0037, 0.0034], [11.4693, -0.0053, 2.8528], [11.5379, 2.9254, -5.6654], [11.4783, 2.8728, -2.8624], [11.4696, 2.8528, -0.0051], [11.4809, 2.8635, 2.8632], [11.513, 2.8865, 5.6859], [11.4781, 5.7288, -5.7185], [11.4959, 5.7206, -2.8703], [11.4462, 5.6826, -0.0081], [11.5122, 5.6873, 2.8851], [11.4714, 5.7205, 5.7201], [14.2986, -0.0013, -0.0013], [14.3322, 2.845, -2.8525], [14.3735, 2.8205, -0.0018], [14.3393, 2.8509, 2.851], [14.3317, 5.7389, -5.7464], [14.3194, 5.7443, -2.847], [14.2802, 5.7591, -0.002], [14.306, 5.7389, 2.8448], [14.3183, 5.7442, 5.7443], [17.2297, 2.8665, -0.005], [17.1664, 5.7205, -2.8711], [17.1774, 5.7284, -0.0047], [17.1596, 5.7288, 2.8728], [20.0517, 5.7284, -0.0048]]}}}}, "for reference, copper's vacancy, calculated alike": {"migration barrier, eV": {"r²SCAN": 0.81, "PBEsol": 0.82, "RPBE": 0.69}, "activation energy, with its formation, eV": {"r²SCAN": 1.96, "PBEsol": 2.07, "RPBE": 1.68}}, "run_times": ["r²SCAN relaxation of the crystal, and its stresses in each functional, in our DFT code (2 atoms): 17 s on 16 vCPUs (AMD EPYC).", "r²SCAN relaxation in our DFT code, 3 runs (107 to 108 atoms): 10 to 39 s each on 16 vCPUs (AMD EPYC).", "r²SCAN single point, with a search for lower electronic states, in our DFT code, 6 runs (107 to 108 atoms): 21 to 26 s each on one H200.", "PBEsol single point, with a search for lower electronic states, in our DFT code, 6 runs (107 to 108 atoms): 12 to 19 s each on one H200.", "RPBE single point, with a search for lower electronic states, in our DFT code, 6 runs (107 to 108 atoms): 14 to 26 s each on one H200.", "r²SCAN vibrations in our DFT code, 5 runs (107 to 108 atoms): 14 to 161 s each on one H200.", "search for forms and paths on a learned potential (107 atoms): 299 s on 16 vCPUs (Intel Xeon).", "r²SCAN single points on proposed structures in our DFT code (107 atoms): 98 s on 16 vCPUs (AMD EPYC).", "r²SCAN climbing-image elastic band in our DFT code, 3 runs (107 atoms): 19 to 37 s each on one H200."]}